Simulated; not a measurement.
{"property": "cleavage with guests", "host": "Co", "host_structure": "hcp", "plane": "(0 0 0 1)", "guest": "S on Co sites", "coverage": "4.78 per nm², which is 1 in 4 of the plane's own cells", "series": ["The cleavage of hcp Co on (0 0 0 1), with guests on Co sites, 1 in 4 cells", "The cleavage of hcp Co on (0 0 0 1), with S on Co sites"], "definition": "The guests lie in an ordered sheet at the cut. The work of separation is the energy to part the crystal at a cut, per unit area, and so is the sum of the two new faces' energies. The rigid one moves the two sides apart with no atom relaxed, and the traction is its slope with the opening. The relaxed work's change for each guest is the guest's energy on the new face less that in the crystal, which is the segregation energy in Rice and Wang's theory of embrittlement. A negative one weakens the crystal. The number of guests is fixed, as in a fast fracture, and every cell is neutral. The relaxed work takes them from their lowest form in the crystal to their lowest on a face, and the rigid one parts the crystal as it has relaxed around them. The rigid values are those of one cut. The cut one layer further along, or one that leaves the guests on the other half, can be weaker. Other defects of the same atoms in the crystal, such as an interstitial guest beside a vacancy, weren't searched, and may be lower. The z axis is the plane's normal, so a slab's upper face is (0 0 0 1).", "method": "PBEsol in VASP 6.6.1 (a patched build), on 32 sites that are 15.9 Å thick, in a cell of 4.91 × 4.91 Å at 60°, with about 12.5 Å of vacuum once they're apart. The learned potential PET-OMat ranked the plane's cuts, of which PBEsol's lowest was taken, and searched the clean faces for a reconstruction in this cell. It then relaxed the guest from the faces' outermost Co sites, and from each sort of Co site in the crystal, in 22 relaxations. PBEsol relaxed the lowest forms, and every value and structure here is DFT's. In the crystal the plane's lattice and the cell's lean were held, and its height relaxed on the coarser mesh, so the traction at no opening isn't quite zero. The guest was given no moment of its own in its relaxations. Proposed forms in which a layer peels off, or a whole dense plane of a clean face slides onto other sites, were left out, since in a metastable crystal they begin another phase. The slab's middle, with 8 of its atoms, was held as in the crystal. The rest was relaxed on 36 k-points, and the energy is on 81 k-points, with Methfessel–Paxton smearing of 0.16 eV and, where its faces differ, a dipole correction. A relaxation had that only if the slab has a gap and its two vacuum levels differ by over 1 eV. The closed cell has the same points in the plane, and its cut was opened by lengthening its third vector, with fewer points along that as it opens, which can move the curve's tail by up to 3% of the work. All values are from plane waves to 600 eV and the PAW datasets Co_sv_GW and S_h. Stresses were corrected for the basis's Pulay stress. The runs had collinear spin, from a ferromagnetic start. r²SCAN, RPBE and r²SCAN+rVV10 repeated the key energies, and the traction at PBEsol's peak, as single points on its structures, strained to their own lattices, but for r²SCAN+rVV10, which is on r²SCAN's. The other functionals had the starting moments of PBEsol's magnetic states, and tried no others. Bader's charges are from critic2. Neighbours are listed out to 2.98 Å, or to 1.22 times the nearest one's distance if that is more, and gaps are those on the k-mesh. There is no spin–orbit coupling, zero-point motion or temperature.", "known_errors": "On the cases calculated so far, the main method missed its check against published measurements, most of them taken from abstracts or at second hand: against solutes' measured enthalpies of segregation to elements' surfaces, the sign was right in 63 of 69. The size was off by 85% (0.33 eV) at the median of 30, and typically 1.7 times the measured one, and the order was right in 87% of the pairs whose measurements differ by over 30%. In a few tests, a finer k-mesh, a thicker slab or single points in a second code, our DFT code, moved a guest's change in the relaxed work by about 0.01 eV, or under 1% of its cell's work. A harder search of 9 random cases moved none by over 0.01 eV. Those forms are included, but a face, or a guest on a site, may have a lower one too. The changes in the rigid work and the traction depend far more on the guest's form, and on how it lies to the cut: with N in AlN, two equally low forms give the first as 0.0 and −1.0 eV. r²SCAN overstates ferromagnetic metals' moments, so PBEsol is the main method here.", "change_in_the_relaxed_work_eV_per_guest": {"PBEsol": -1.57, "r2SCAN": -2.18, "RPBE": -2.0, "r2SCAN+rVV10": -2.13}, "agreement_on_that_change": "The methods agree on the sign. They span 0.61 eV, or 31% of their mean size.", "change_in_the_relaxed_work_percent": {"PBEsol": -23.7, "r2SCAN": -37.8, "RPBE": -38.5, "r2SCAN+rVV10": -31.8}, "change_in_the_rigid_work_eV_per_guest": {"PBEsol": -1.57, "r2SCAN": -1.71, "RPBE": -1.58, "r2SCAN+rVV10": -1.72}, "change_in_the_peak_traction_percent": {"PBEsol": -21.2, "r2SCAN": -30.2, "RPBE": -26.2, "r2SCAN+rVV10": -28.8}, "agreement_on_the_traction's_change": "The methods agree on the sign. They span 9 percentage points, or 34% of their mean size.", "relaxed_work_of_separation_J_per_m2": {"with_guests": {"PBEsol": 3.87, "r2SCAN": 2.73, "RPBE": 2.34, "r2SCAN+rVV10": 3.46}, "clean": {"PBEsol": 5.07, "r2SCAN": 4.38, "RPBE": 3.8, "r2SCAN+rVV10": 5.07}}, "peak_traction_GPa": {"with_guests": {"PBEsol": 28.6, "r2SCAN": 24.2, "RPBE": 21.3, "r2SCAN+rVV10": 26.3}, "clean": {"PBEsol": 36.3, "r2SCAN": 34.7, "RPBE": 28.9, "r2SCAN+rVV10": 36.9}}, "cut": {"bonds_broken_in_the_cell": "12 Co–Co of 2.44 Å", "outermost_atoms": "4 Co on both faces", "gap_between_its_atomic_planes_ang": 1.98}, "perfect_crystal_PBEsol": {"space_group": "P6_3/mmc (194)", "conventional_cell_to_which_the_indices_refer": {"a_ang": 2.457, "c_ang": 3.969, "gamma": 120.0}, "atoms": [{"element": "Co", "neighbours_ang": "6 Co at 2.439, 6 Co at 2.457", "bader_charge_e": 0.0, "moment_muB": 1.64}]}, "guest_in_the_crystal_PBEsol": {"distance_from_the_cut's_middle_ang": 1.01, "neighbours_ang": "3 Co at 2.200, 6 Co at 2.474, 3 Co at 2.714", "bader_charge_e": -0.62, "moment_muB": 0.02, "expansion_along_the_normal_ang": 0.05, "starts_on_the_coarser_mesh": [{"start": "one of the search's", "energy_eV": 0.17, "distance_from_the_cut's_middle_ang": 1.0, "neighbours_ang": "12 Co at 2.455", "moment_muB": 0.05}, {"start": "one of the search's", "ended": "as the one given"}], "structure": {"cell_ang": [[4.915, 0.0, 0.0], [2.457, 4.256, 0.0], [0.0, 0.0, 15.92]], "atoms_ang": ["Co -1.183 -0.747 1.026", "Co -1.233 0.674 2.994", "Co -1.227 -0.746 4.980", "Co -1.233 0.674 6.961", "Co -1.227 -0.746 8.940", "Co -1.233 0.674 10.925", "Co -1.183 -0.747 12.896", "Co -0.027 1.428 1.026", "Co 0.008 2.812 2.988", "Co -0.006 1.388 4.980", "Co -0.003 2.804 6.960", "Co -0.006 1.388 8.940", "Co 0.007 2.812 10.933", "Co -0.027 1.427 12.896", "Co 0.110 3.033 14.922", "Co 1.225 -0.745 1.021", "Co 1.210 0.679 2.988", "Co 1.225 -0.745 4.975", "Co 1.222 0.673 6.960", "Co 1.225 -0.745 8.946", "Co 1.210 0.678 10.933", "Co 1.225 -0.745 12.902", "Co 0.968 0.657 14.922", "Co 2.426 1.341 1.026", "Co 2.457 2.786 2.988", "Co 2.450 1.379 4.980", "Co 2.455 2.799 6.960", "Co 2.450 1.379 8.940", "Co 2.457 2.786 10.933", "Co 2.427 1.341 12.896", "Co 2.596 2.588 14.922", "S -1.233 0.674 14.927"]}}, "guest_on_a_face_PBEsol": {"face": "upper", "height_over_the_host's_outermost_atom_ang": 1.26, "neighbours_ang": "3 Co at 2.175", "bader_charge_e": -0.58, "moment_muB": 0.02, "work_function_eV": {"upper_face": 5.19, "lower_face": 5.13}, "moment_muB_per_cell": 49.81, "starts_on_the_coarser_mesh": [{"start": "one of the search's", "ended": "as the one given"}], "structure": {"cell_ang": [[4.915, 0.0, 0.0], [2.457, 4.256, 0.0], [0.0, 0.0, 26.4]], "atoms_ang": ["Co -1.229 -0.709 6.288", "Co -1.229 0.710 8.217", "Co -1.229 -0.708 10.232", "Co -1.229 0.710 12.203", "Co -1.229 -0.709 14.188", "Co -1.229 0.710 16.189", "Co -1.350 -0.703 18.170", "Co 0.000 1.418 6.288", "Co 0.000 2.837 8.218", "Co -0.001 1.418 10.232", "Co 0.000 2.838 12.203", "Co 0.000 1.419 14.188", "Co -0.002 2.812 16.164", "Co 0.055 1.311 18.170", "Co -0.508 2.327 20.091", "Co 1.229 -0.709 6.289", "Co 1.229 0.710 8.218", "Co 1.229 -0.709 10.227", "Co 1.229 0.710 12.203", "Co 1.229 -0.709 14.188", "Co 1.252 0.721 16.164", "Co 1.229 -0.709 18.115", "Co 1.925 0.525 20.091", "Co 2.458 1.419 6.288", "Co 2.457 2.838 8.218", "Co 2.459 1.419 10.232", "Co 2.457 2.838 12.203", "Co 2.457 1.419 14.188", "Co 2.436 2.853 16.164", "Co 2.524 1.521 18.170", "Co 2.269 3.533 20.091", "S -1.229 0.710 21.354"]}}, "clean_slab_PBEsol": {"work_function_eV": 5.13, "moment_muB_per_cell": 51.3, "largest_move_from_the_crystal's_sites_ang": 0.04}, "rigid_opening_with_guests_PBEsol": {"columns": ["opening_ang", "energy_J_per_m2", "traction_GPa", "largest_moment_muB"], "rows": ["0 | 0.0 | 0.24 | 1.64", "0.25 | 0.346 | 23.8 | 1.69", "0.45 | 0.88 | 28.5 | 1.71", "0.5 | 1.023 | 28.6 | 1.72", "0.65 | 1.449 | 27.6 | 1.73", "0.9 | 2.091 | 23.1 | 1.75", "1.4 | 2.999 | 13.4 | 1.76", "2.2 | 3.667 | 4.36 | 1.76", "apart | 3.943 | – | 1.75"]}, "rigid_opening_clean_PBEsol": {"columns": ["opening_ang", "energy_J_per_m2", "traction_GPa", "largest_moment_muB"], "rows": ["0 | 0.0 | -0.28 | 1.64", "0.25 | 0.416 | 28.7 | 1.7", "0.45 | 1.076 | 35.7 | 1.74", "0.54 | 1.403 | 36.3 | 1.75", "0.65 | 1.801 | 35.6 | 1.76", "0.9 | 2.638 | 30.7 | 1.77", "1.4 | 3.866 | 18.5 | 1.77", "2.2 | 4.782 | 6.15 | 1.76", "apart | 5.146 | – | 1.75"]}, "run_times": ["PBEsol relaxation of the crystal, in VASP (2 atoms): 621 s on 16 vCPUs (AMD EPYC).", "a search of cuts and their faces on the learned potential PET-OMat (8 atoms): 59 s on 16 vCPUs (Intel Xeon).", "PBEsol relaxation of a slab, in VASP (8 atoms): 302 s on 16 vCPUs (AMD EPYC).", "PBEsol relaxation of a slab, from a shake, in VASP (8 atoms): 1,439 s on 16 vCPUs (AMD EPYC).", "a search of faces in a wider cell on the learned potential PET-OMat (32 atoms): 174 s on 16 vCPUs (AMD EPYC).", "PBEsol relaxation of a slab, in VASP, 2 runs (32 atoms): 1,550 to 10,096 s each on 32 vCPUs (AMD EPYC).", "PBEsol relaxation of a slab, from a shake, in VASP (32 atoms): 11,668 s on 32 vCPUs (AMD EPYC).", "a search of a guest's sites on the learned potential PET-OMat (32 atoms): 60 s on 16 vCPUs (Intel Xeon).", "PBEsol single point of the closed cell, in VASP, 3 runs (32 atoms): 987 to 3,153 s each on 32 vCPUs (AMD EPYC, Intel Xeon).", "PBEsol single point of a slab, in VASP, 4 runs (32 atoms): 1,635 to 2,199 s each on 32 vCPUs (AMD EPYC, Intel Xeon).", "PBEsol single point of a partly opened cut, in VASP, 14 runs (32 atoms): 1,065 to 2,408 s each on 32 vCPUs (AMD EPYC, Intel Xeon).", "r²SCAN relaxation of the crystal, in VASP (2 atoms): 538 s on 16 vCPUs (AMD EPYC).", "r²SCAN single point of the closed cell, in VASP, 2 runs (32 atoms): 1,432 to 4,542 s each on 32 vCPUs (AMD EPYC).", "r²SCAN single point of a slab, in VASP, 4 runs (32 atoms): 1,884 to 5,353 s each on 32 vCPUs (AMD EPYC, Intel Xeon).", "r²SCAN single point of a partly opened cut, in VASP, 2 runs (32 atoms): 2,935 to 4,174 s each on 32 vCPUs (AMD EPYC).", "RPBE relaxation of the crystal, in VASP (2 atoms): 219 s on 16 vCPUs (AMD EPYC).", "RPBE single point of the closed cell, in VASP, 2 runs (32 atoms): 1,320 to 2,082 s each on 32 vCPUs (AMD EPYC, Intel Xeon).", "RPBE single point of a slab, in VASP, 4 runs (32 atoms): 1,266 to 4,926 s each on 32 vCPUs (AMD EPYC, Intel Xeon).", "RPBE single point of a partly opened cut, in VASP, 2 runs (32 atoms): 1,412 to 2,639 s each on 32 vCPUs (AMD EPYC, Intel Xeon).", "r²SCAN+rVV10 single point of the closed cell, in VASP, 2 runs (32 atoms): 2,152 to 5,444 s each on 32 vCPUs (AMD EPYC, Intel Xeon).", "r²SCAN+rVV10 single point of a slab, in VASP, 4 runs (32 atoms): 2,270 to 6,717 s each on 32 vCPUs (AMD EPYC, Intel Xeon).", "r²SCAN+rVV10 single point of a partly opened cut, in VASP, 2 runs (32 atoms): 3,358 to 4,553 s each on 32 vCPUs (AMD EPYC).", "PBEsol relaxation of the crystal with its guest, in VASP, 2 runs (32 atoms): 1,645 to 7,319 s each on 32 vCPUs (AMD EPYC)."]}